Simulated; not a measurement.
{"formula": "Mg2Pd2In", "space_group": "R-3m", "property": "plasma frequency and Fermi velocity", "method": {"name": "r²SCAN", "program": "The DFT code and BoltzTraP2 26.3.1", "known_error": "In our tests on 28 metals, its plasma frequencies missed the measured ones by 13% in the median and were mostly too high, most of all in the magnets Fe and FeSn, at 1.7 and 2.6 times the measured."}, "notes": ["BoltzTraP2 interpolated the bands from 627 irreducible k-points. The sums over the Fermi surface are at 300 K, without spin–orbit coupling. The plasma frequency is Drude's, unscreened. All electrons are taken to have one mean free path λ, which isn't calculated. Correlations that make electrons heavier are left out."], "values": {"plasma_frequency_eV": 6.93, "rms_fermi_velocity_1e5_m_per_s": 9.77, "resistivity_times_mean_free_path_1e-16_ohm_m2": 10.4, "lowest_plasma_frequency_eV": 5.49, "highest_plasma_frequency_eV": 7.55, "resistivity_times_mean_free_path_along_best_axis_1e-16_ohm_m2": 9.13, "resistivity_times_mean_free_path_along_worst_axis_1e-16_ohm_m2": 14.3}, "structure": {"cell": {"a": 4.529, "c": 14.614}, "sites": [["Mg", "6c", 0, 0, 0.2142], ["Pd", "6c", 0, 0, 0.4031], ["In", "3a", 0, 0, 0]], "relaxed_in": "r²SCAN", "starting_structure": "a guess, made by putting other elements into a known structure and scaling its cell"}, "ground_state": {"method": "r²SCAN", "program": "dft", "energy_above_hull_meV_per_atom": 28, "magnetic_order": "none"}, "notes_on_the_results": {"notes": ["The plasma frequency is 7.55 eV in the ab plane and 5.49 along c, with a root mean square of 6.93. On their own k-mesh, these sums have 0.33 states per eV and atom at the Fermi level.", "The resistivity times λ is 9.13 × 10⁻¹⁶ Ω m² in the ab plane and 14.3 along c, with a harmonic mean of 10.4.", "The remaining notes are on the crystal's structure and ground state.", "The crystal's relaxation began in space group C2/c with 10 atoms in the primitive cell, and ended within 0.03 Å of the higher symmetry of space group R-3m."]}, "run_times": {"this_property": ["r²SCAN single point with band energies, 4 runs (5 atoms, 675 k-points): from 11 s (bands at 94 k-points) to 19 s (bands at 320 k-points) on 4 vCPUs (Intel Xeon), summing to 60 s.", "r²SCAN single point with band energies (5 atoms, 675 k-points, bands at 627 k-points): 4 s on 16 vCPUs (AMD EPYC).", "BoltzTraP2, band interpolation and Boltzmann transport, 3 runs (5 atoms, 3 bands): from 10 s (264 irreducible k-points) to 11 s (94 irreducible k-points) on 4 vCPUs (AMD EPYC), summing to 31 s.", "Together these used 7.1 vCPU-minutes."]}}